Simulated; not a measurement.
{"material": "I4/mmm Sr₂ZnN₂(001) on Fm-3m MgSe(100)", "family": "junctions of semiconductors and insulators", "design": {"substrate": "MgSe", "film": "Sr2ZnN2", "fit": 1}, "method": "One abrupt interface between two stoichiometric slabs in vacuum, at 0 K, with the film strained to the substrate. Indices are on the axes of each space group's standard setting. Each crystal was relaxed beforehand in r²SCAN+rVV10 in VASP. The learned potential PET-MAD ranked its faces and endings, and with D3 chose the arrangement, and but for magnetic metals and some other magnets set the film's thinning and inner displacements and each slab's far face, which DFT holds as they are. r²SCAN+rVV10 in our DFT code (PAW, 480 eV, dipole correction) relaxed up to 6 Å on each side of the interface, and the same atoms of each slab alone, for up to three pairs of endings. The values are those of the pair with the highest work of separation less the cost of its two cuts, which is the potential's less what the bare slabs gain in DFT. Band edges are those of the unstrained bulk crystals in HSE06, plus any spin–orbit shift from r²SCAN in VASP, lined up by the atoms' potentials in each slab's middle, and followed to the interface along any field there.", "check_against_measurements": {"summary": "The valence offsets were compared with published measurements on 103 pairs, whatever face was measured, and the conduction offsets on 40, many of them derived from measured gaps. They were 0.91 and 0.93 eV off (root mean square). Half of the valence offsets were within 0.38 eV, but 19 missed by over 1 eV, and the worst by 3.9 eV. Sorted afterwards, those with a face that is said to be made neutral by a partly filled plane, or with a warning of a field, did no better than predicting no change, and those with a gap of over 6 eV were about 1.2 eV off. The work and the dipole are unchecked. About a fifth of the library was added after this comparison: most of its magnets, ordered alloys and semimetals, every crystal of over 24 atoms, and those with Pr, Nd or a noble gas.", "properties": {"valence offset": {"bar": "missed, with a mean error in a change of 0.92 eV, against a bar of 0.35 and 1.76 for predicting no change", "least_change_taken_as_resolved": "0.95 eV"}, "conduction offset": {"bar": "missed, with a mean error in a change of 0.70 eV, against a bar of 0.35 and 1.42 for predicting no change", "least_change_taken_as_resolved": "0.95 eV"}}}, "known_limit": "Our DFT code often warns that a k-mesh, which is shifted off Γ, lacks the crystal's symmetry. For 107 bulk crystals with that warning, the HSE06 gaps were within 0.1 eV of VASP's. Its effect on the slabs is untested.", "warnings": ["Nothing tests how far the two crystals would react in time, or whether this interface could be grown. Other faces, endings or oxygen contents can give very different values."], "caution": "Some of these results are doubtful; see the notes after them.", "substrate": {"formula": "MgSe", "space_group": "Fm-3m", "lattice_lengths_A": [5.451, 5.451, 5.451], "face": "(100)", "cells_in_the_ending": 1, "outer_planes_before_relaxing": "MgSe, MgSe at 2.7 Å", "on_the_relaxed_bare_face": "each element's outermost atom lies at a depth of 0.0 Å for Se and 0.2 Å for Mg", "hse06_gap_eV": 2.54, "r2scan_rvv10_gap_without_spin_orbit_coupling_eV": 2.47, "spin_orbit_coupling_included": true, "bare_ionisation_energy_eV": 5.52, "bare_electron_affinity_eV": 2.98}, "film": {"formula": "Sr2ZnN2", "space_group": "I4/mmm", "lattice_lengths_A": [3.841, 3.841, 12.784], "face": "(001)", "cells_in_the_ending": 1, "outer_planes_before_relaxing": "SrN, Zn at 2.0 Å", "on_the_relaxed_bare_face": "each element's outermost atom lies at a depth of 0.0 Å for Sr, 0.2 Å for N and 2.0 Å for Zn", "note": "The lattice lengths are the unstrained crystal's, and the bare levels the strained film's.", "hse06_gap_eV": 1.62, "r2scan_rvv10_gap_without_spin_orbit_coupling_eV": 1.08, "spin_orbit_coupling_included": true, "bare_ionisation_energy_eV": 2.25, "bare_electron_affinity_eV": 0.63}, "fit": "1 cell of Sr₂ZnN₂(001) on 1 of MgSe(100), with [100] along [011], in 14.9 Å² and 34 atoms; the film is strained by +0.3% and +0.3% in the plane and +0.0% along its normal", "values": {"valence_offset_eV": -0.67, "conduction_offset_eV": -1.58, "work_of_separation_J_per_m2": 1.09, "shortest_distance_across_A": 2.35, "interface_dipole_eV": -3.93, "alignment": "staggered (type II), with the lower conduction edge in Sr₂ZnN₂ and the higher valence edge in MgSe"}, "standard_errors": {}, "definitions": {"valence_offset_eV": "The film's valence edge less the substrate's.", "conduction_offset_eV": "The film's conduction edge less the substrate's.", "work_of_separation_J_per_m2": "The energy to part the interface into two relaxed slabs, with the film still strained.", "shortest_distance_across_A": "The shortest distance between an atom of the substrate and one of the film.", "interface_dipole_eV": "How far joining raises the film's levels against the substrate's, from where a common vacuum level puts them."}, "search": ["the learned potential PET-MAD, with D3's dispersion, relaxed 32 placings, and has a work of separation of 1.24 J/m² for this one", "MgSe ends, before relaxing and in one cell of its face, in MgSe, MgSe at 2.7 Å", "Sr₂ZnN₂ ends, before relaxing and in one cell of its face, in SrN, Zn at 2.0 Å"], "other_endings": [], "bonding": "shortest distance across 2.35 Å (N–Mg, the film's atom first); contacts within 1.17 times their covalent radii and 0.7 Å of both atoms' shortest: N–Mg 6.7 per nm² at 2.35 Å, Sr–Se 6.7 per nm² at 2.80 Å", "structure": {"cell_A": [[3.854, 0.0, 0.0], [0.0, 3.854, 0.0], [0.0, 0.0, 56.0]], "symbols": "Mg Se Mg Se Mg Se Mg Se Mg Se Mg Se Mg Se Sr N Zn N Sr Sr N Zn N Sr Sr N Zn N Sr Sr N Zn N Sr", "substrate_atoms": 14, "positions_from_the_learned_potential_A": [[0.01, 3.85, 7.12], [1.93, 1.92, 6.91], [1.93, 1.93, 9.64], [3.85, 3.85, 9.75], [0.0, 3.85, 12.44], [1.93, 1.93, 12.44], [1.93, 1.93, 15.16], [0.0, 3.85, 15.16], [0.0, 3.85, 17.89], [1.93, 1.93, 17.89], [1.93, 1.93, 20.57], [0.0, 0.0, 20.61], [0.0, 0.01, 23.82], [1.93, 1.93, 23.25], [0.01, 0.0, 49.09], [1.93, 1.93, 48.81], [1.93, 1.93, 46.99], [1.93, 1.93, 45.17], [3.85, 3.85, 44.98], [1.93, 1.93, 42.64], [0.0, 0.0, 42.45], [0.0, 0.0, 40.62], [0.0, 0.0, 38.79], [1.93, 1.93, 38.6], [0.0, 0.0, 36.25], [1.93, 1.93, 36.06], [1.93, 1.93, 34.23], [1.93, 1.93, 32.4], [0.0, 0.0, 32.21], [1.93, 1.93, 29.9], [0.0, 3.85, 29.66], [0.0, 0.0, 27.84], [0.0, 0.01, 26.01], [1.93, 1.93, 26.05]], "relaxed_positions_A": [[0.01, 3.85, 7.12], [1.93, 1.92, 6.91], [1.93, 1.93, 9.64], [3.85, 3.85, 9.75], [0.0, 3.85, 12.44], [1.93, 1.93, 12.44], [1.93, 1.93, 15.16], [0.0, 3.85, 15.16], [0.0, 3.85, 17.89], [1.93, 1.93, 17.89], [1.93, 1.93, 20.56], [0.0, -0.0, 20.66], [0.0, 0.0, 23.72], [1.93, 1.93, 23.26], [0.01, 0.0, 49.13], [1.93, 1.93, 48.84], [1.93, 1.93, 47.02], [1.93, 1.93, 45.2], [3.85, 3.85, 45.02], [1.93, 1.93, 42.68], [0.0, 0.0, 42.48], [0.0, 0.0, 40.66], [0.0, 0.0, 38.83], [1.93, 1.93, 38.63], [0.0, 0.0, 36.29], [1.93, 1.93, 36.09], [1.93, 1.93, 34.26], [1.93, 1.93, 32.44], [0.0, 0.0, 32.24], [1.93, 1.93, 29.91], [0.0, 3.85, 29.71], [0.0, 0.0, 27.89], [0.0, 0.0, 26.07], [1.93, 1.93, 26.06]], "largest_force_eV_per_A": 0.017}, "notes_on_the_results": {"warnings": ["The slab of Sr₂ZnN₂ carries a field, by which its levels are put 0.13 eV lower at the interface than in its middle. The values are less sure for that.", "Alone, the slab of Sr₂ZnN₂ has states deep in its gap, as a face that isn't fully reconstructed does. Its bare levels, the dipole and the work may therefore be far from a real surface's, and so may the line-up where the crystals hardly bond."]}, "run_times": ["structure search with the learned potential PET-MAD and D3 (34 atoms): 72 s on 16 vCPUs (AMD EPYC).", "r²SCAN+rVV10 potentials and edges of a bulk crystal in our DFT code, 2 runs (2 to 5 atoms): 4 to 5 s each on 16 vCPUs (AMD EPYC).", "HSE06 band edges of a bulk crystal in our DFT code, 2 runs (2 to 5 atoms): 6 s each on 16 vCPUs (AMD EPYC).", "r²SCAN+rVV10 relaxation of a slab in our DFT code (34 atoms): 776 s on 16 vCPUs (Intel Xeon).", "r²SCAN+rVV10 single point of a slab in our DFT code, 3 runs (14 to 34 atoms): 14 to 82 s each on 16 vCPUs (AMD EPYC, Intel Xeon).", "r²SCAN+rVV10 relaxation of a slab in our DFT code, 2 runs (14 to 20 atoms): 34 s each on 16 vCPUs (AMD EPYC, Intel Xeon)."]}